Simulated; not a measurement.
{"formula": "Ca(BF4)2", "space_group": "C2/m", "property": "infrared spectrum", "method": {"name": "r²SCAN, from the harmonic vibrations at Γ and the Born charges", "program": "dft", "known_error": "In our tests of r²SCAN on 200 measured infrared and Raman lines of 41 crystals, half of the frequencies were within 1.6% and nine in ten within 7%, soft ones worst, but no intensity was compared with a measurement."}, "notes": ["By symmetry, the optical modes are 9Ag + 6Bg, seen in Raman spectra alone; and 6Au + 9Bu, seen in infrared spectra alone.", "Only a few kinds of bond are examined in naming a mode's motion, so it may also stretch others.", "The lines are at their harmonic, transverse frequencies. Stability away from Γ wasn't calculated. Intensities are areas, averaged over directions and for a mole of the formula as it's written. A relative one has the largest as 100, and is null where symmetry forbids the line. Brackets give the direction of the field that is absorbed. Only the main shares of the kinetic energy are given.", "The remaining notes are on the crystal's structure and ground state.", "The gap of a halide in r²SCAN is typically 25 to 35% too narrow, by our tests."], "caution": "Some of these results are doubtful; see the notes after them.", "values": {"infrared_active_lines": 15, "strongest_line_cm-1": 967, "its_intensity_km_per_mol": 1472, "total_intensity_km_per_mol": 4959, "highest_polar_longitudinal_frequency_cm-1": 1284, "lines": [{"frequency_cm-1": 24, "symmetry": "Bg", "relative_intensity": null, "raman_active": true, "kinetic_energy": "F 99%", "motion": "turns BF₄ groups"}, {"frequency_cm-1": 29, "symmetry": "Ag", "relative_intensity": null, "raman_active": true, "kinetic_energy": "F 98%", "motion": "turns BF₄ groups"}, {"frequency_cm-1": 86, "symmetry": "Bg", "relative_intensity": null, "raman_active": true, "kinetic_energy": "F 100%", "motion": "turns BF₄ groups"}, {"frequency_cm-1": 95, "symmetry": "Au (∥ b)", "relative_intensity": 0, "raman_active": false, "kinetic_energy": "F 100%", "motion": "turns BF₄ groups"}, {"frequency_cm-1": 105, "symmetry": "Bu (⊥ b)", "relative_intensity": 0, "raman_active": false, "kinetic_energy": "F 97%", "motion": "turns BF₄ groups"}, {"frequency_cm-1": 112, "symmetry": "Au (∥ b)", "relative_intensity": 0, "raman_active": false, "kinetic_energy": "F 100%", "motion": "turns BF₄ groups"}, {"frequency_cm-1": 140, "symmetry": "Ag", "relative_intensity": null, "raman_active": true, "kinetic_energy": "F 88%", "motion": "shifts BF₄ groups"}, {"frequency_cm-1": 156, "symmetry": "Ag", "relative_intensity": null, "raman_active": true, "kinetic_energy": "F 91%", "motion": "shifts BF₄ groups"}, {"frequency_cm-1": 160, "symmetry": "Bg", "relative_intensity": null, "raman_active": true, "kinetic_energy": "F 90%", "motion": "shifts BF₄ groups"}, {"frequency_cm-1": 229, "symmetry": "Bu (⊥ b)", "relative_intensity": 12, "raman_active": false, "kinetic_energy": "Ca 79%, F 20%"}, {"frequency_cm-1": 235, "symmetry": "Au (∥ b)", "relative_intensity": 18, "raman_active": false, "kinetic_energy": "Ca 77%, F 23%"}, {"frequency_cm-1": 241, "symmetry": "Bu (⊥ b)", "relative_intensity": 17, "raman_active": false, "kinetic_energy": "Ca 74%, F 26%"}, {"frequency_cm-1": 338, "symmetry": "Bg", "relative_intensity": null, "raman_active": true, "kinetic_energy": "F 100%", "motion": "bends BF₄ groups"}, {"frequency_cm-1": 342, "symmetry": "Ag", "relative_intensity": null, "raman_active": true, "kinetic_energy": "F 100%", "motion": "bends BF₄ groups"}, {"frequency_cm-1": 349, "symmetry": "Bu (⊥ b)", "relative_intensity": 0, "raman_active": false, "kinetic_energy": "F 99%", "motion": "bends BF₄ groups"}, {"frequency_cm-1": 351, "symmetry": "Au (∥ b)", "relative_intensity": 0, "raman_active": false, "kinetic_energy": "F 100%", "motion": "bends BF₄ groups"}, {"frequency_cm-1": 501, "symmetry": "Bu (⊥ b)", "relative_intensity": 1, "raman_active": false, "kinetic_energy": "F 88%", "motion": "bends BF₄ groups"}, {"frequency_cm-1": 508, "symmetry": "Ag", "relative_intensity": null, "raman_active": true, "kinetic_energy": "F 90%", "motion": "bends BF₄ groups"}, {"frequency_cm-1": 538, "symmetry": "Bu (⊥ b)", "relative_intensity": 0, "raman_active": false, "kinetic_energy": "F 89%", "motion": "bends BF₄ groups"}, {"frequency_cm-1": 542, "symmetry": "Ag", "relative_intensity": null, "raman_active": true, "kinetic_energy": "F 93%", "motion": "bends BF₄ groups"}, {"frequency_cm-1": 542, "symmetry": "Au (∥ b)", "relative_intensity": 0, "raman_active": false, "kinetic_energy": "F 89%", "motion": "bends BF₄ groups"}, {"frequency_cm-1": 545, "symmetry": "Bg", "relative_intensity": null, "raman_active": true, "kinetic_energy": "F 93%", "motion": "bends BF₄ groups"}, {"frequency_cm-1": 785, "symmetry": "Bu (⊥ b)", "relative_intensity": 6, "raman_active": false, "kinetic_energy": "F 98%", "motion": "stretches B–F symmetrically"}, {"frequency_cm-1": 798, "symmetry": "Ag", "relative_intensity": null, "raman_active": true, "kinetic_energy": "F 99%", "motion": "stretches B–F symmetrically"}, {"frequency_cm-1": 963, "symmetry": "Ag", "relative_intensity": null, "raman_active": true, "kinetic_energy": "B 82%, F 18%", "motion": "stretches B–F antisymmetrically"}, {"frequency_cm-1": 967, "symmetry": "Au (∥ b)", "relative_intensity": 100, "raman_active": false, "kinetic_energy": "B 82%, F 18%", "motion": "stretches B–F antisymmetrically"}, {"frequency_cm-1": 971, "symmetry": "Bu (⊥ b)", "relative_intensity": 98, "raman_active": false, "kinetic_energy": "B 82%, F 18%", "motion": "stretches B–F antisymmetrically"}, {"frequency_cm-1": 972, "symmetry": "Bg", "relative_intensity": null, "raman_active": true, "kinetic_energy": "B 82%, F 18%", "motion": "stretches B–F antisymmetrically"}, {"frequency_cm-1": 1178, "symmetry": "Ag", "relative_intensity": null, "raman_active": true, "kinetic_energy": "B 77%, F 23%", "motion": "stretches B–F antisymmetrically"}, {"frequency_cm-1": 1183, "symmetry": "Bu (⊥ b)", "relative_intensity": 81, "raman_active": false, "kinetic_energy": "B 76%, F 24%", "motion": "stretches B–F antisymmetrically"}]}, "structure": {"cell": {"a": 9.663, "b": 5.585, "c": 5.239, "beta": 90.28}, "sites": [["Ca", "2a", 0, 0, 0], ["B", "4i", 0.3304, 0, 0.3261], ["F", "4i", 0.1886, 0, 0.2557], ["F", "4i", 0.3454, 0, 0.5837], ["F", "8j", 0.1079, 0.295, 0.7844]], "relaxed_in": "r²SCAN", "starting_structure": "a guess, made by putting other elements into another crystal's structure, and relaxing or resizing it with learned potentials"}, "ground_state": {"method": "r²SCAN", "program": "dft", "energy_above_hull_meV_per_atom": 37, "magnetic_order": "none"}, "notes_on_the_results": {"notes": ["The second strongest line, at 971 cm⁻¹, is 98% as strong as the strongest, so a small error could make them change places.", "The Born charges, as means over directions and each element's atoms, are 2.45 for Ca, 2.43 for B and −0.91 for F. A line's dipole needn't follow from the mean Born charges, since their principal values run from −1.72 to −0.56 for F.", "The lowest vibration at Γ, at 24 cm⁻¹, is too near zero to tell whether the crystal would distort.", "The remaining notes are on the crystal's structure and ground state.", "The crystal's relaxation moved far from the starting structure.", "The crystal lies 37 meV per atom above another structure of this formula, in space group Pbca."]}, "run_times": {"this_property": ["r²SCAN DFPT Γ-point phonons, permittivity and Born charges with their ground state (11 atoms, 64 k-points, further k-points of its own for the field's response): 15 s on 16 vCPUs (Intel Xeon)."]}}